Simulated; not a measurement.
{"material": "Pt5AgSi", "structure_type": "space group P4/mmm", "space_group": "P4/mmm (123)", "method": "Plane-wave PAW DFT, on a perfect, fully ordered crystal. r²SCAN, PBEsol and RPBE each relaxed it at 0 K within its space group, and searched its primitive cell for a lower electronic or magnetic state. Each keeps its own lattice. The main method is r²SCAN, whose lattice and moments any further method takes, with no such search. Spin–orbit coupling is left out unless it's named. The values are thermal means at 295 K over the interpolated bands' Fermi surface, of both spins. ρλ is the resistivity times the mean free path if every state has the same path, and at equal specularity and reflection a lower one usually means that walls and grain boundaries cost less. Its mean is that of the mean conductivity. The ballistic conductance is per area of the named plane. Sheets are counted in the double-zone scheme where the space group sticks bands together. A separate HSE06 run did search for a lower state, and the doubts give its result. These values have no lab check of their own.", "conventional_cell_by_method": {"r²SCAN": {"a_A": 3.9267, "c_A": 7.0984}, "PBEsol": {"a_A": 3.9126, "c_A": 7.0244}, "RPBE": {"a_A": 3.9879, "c_A": 7.1805}}, "primitive_cell_in_r²SCAN": {"vectors_A": [[3.9267, 0.0, 0.0], [0.0, 3.9267, 0.0], [0.0, 0.0, 7.0984]], "fractional_sites": [["Pt", 0.0, 0.0, 0.0], ["Pt", 0.0, 0.5, 0.2959], ["Pt", 0.5, 0.0, 0.2959], ["Pt", 0.0, 0.5, 0.7041], ["Pt", 0.5, 0.0, 0.7041], ["Ag", 0.5, 0.5, 0.0], ["Si", 0.0, 0.0, 0.5]]}, "by_method": {"r²SCAN": {"rho_lambda_1e-16_ohm_m2": {"along a": 8.5, "along c": 8.06, "mean": 8.35}, "ballistic_conductance_1e15_S_m2": {"(001)": 0.879, "(100)": 0.881, "(110)": 0.866, "(101)": 0.917, "(111)": 0.871, "mean over all planes": 0.898}, "area_of_both_spins_per_A2": 36.6, "mean_speed_1e5_m_s": 6.19, "states_per_eV_and_atom": 0.711}, "PBEsol": {"rho_lambda_1e-16_ohm_m2": {"along a": 8.06, "along c": 8.19, "mean": 8.11}, "ballistic_conductance_1e15_S_m2": {"(001)": 0.888, "(100)": 0.927, "(110)": 0.906, "(101)": 0.95, "(111)": 0.901, "mean over all planes": 0.925}, "area_of_both_spins_per_A2": 37.7, "mean_speed_1e5_m_s": 5.84, "states_per_eV_and_atom": 0.761}, "RPBE": {"rho_lambda_1e-16_ohm_m2": {"along a": 8.6, "along c": 8.6, "mean": 8.6}, "ballistic_conductance_1e15_S_m2": {"(001)": 0.837, "(100)": 0.866, "(110)": 0.853, "(101)": 0.894, "(111)": 0.853, "mean over all planes": 0.872}, "area_of_both_spins_per_A2": 35.6, "mean_speed_1e5_m_s": 5.55, "states_per_eV_and_atom": 0.816}, "r²SCAN with spin–orbit coupling": {"rho_lambda_1e-16_ohm_m2": {"along a": 10.4, "along c": 14.1, "mean": 11.4}, "ballistic_conductance_1e15_S_m2": {"(001)": 0.544, "(100)": 0.692, "(110)": 0.684, "(101)": 0.688, "(111)": 0.668, "mean over all planes": 0.659}, "area_of_both_spins_per_A2": 26.9, "mean_speed_1e5_m_s": 5.35, "states_per_eV_and_atom": 0.623}, "LAK": {"rho_lambda_1e-16_ohm_m2": {"along a": 8.81, "along c": 7.97, "mean": 8.51}, "ballistic_conductance_1e15_S_m2": {"(001)": 0.879, "(100)": 0.851, "(110)": 0.844, "(101)": 0.896, "(111)": 0.852, "mean over all planes": 0.882}, "area_of_both_spins_per_A2": 35.9, "mean_speed_1e5_m_s": 6.34, "states_per_eV_and_atom": 0.686}, "TASK": {"rho_lambda_1e-16_ohm_m2": {"along a": 8.71, "along c": 7.97, "mean": 8.45}, "ballistic_conductance_1e15_S_m2": {"(001)": 0.878, "(100)": 0.86, "(110)": 0.85, "(101)": 0.903, "(111)": 0.857, "mean over all planes": 0.887}, "area_of_both_spins_per_A2": 36.2, "mean_speed_1e5_m_s": 6.62, "states_per_eV_and_atom": 0.665}, "HSE06": {"rho_lambda_1e-16_ohm_m2": {"along a": 8.94, "along c": 8.5, "mean": 8.79}, "ballistic_conductance_1e15_S_m2": {"(001)": 0.84, "(100)": 0.833, "(110)": 0.832, "(101)": 0.868, "(111)": 0.834, "mean over all planes": 0.854}, "area_of_both_spins_per_A2": 34.8, "mean_speed_1e5_m_s": 7.66, "states_per_eV_and_atom": 0.54}}, "mean_rho_lambda": {"range_across_methods_as_percent_of_their_mean": 37.0, "over_copper's_in_the_same_functional": {"r²SCAN": 1.27, "PBEsol": 1.24, "RPBE": 1.24, "r²SCAN with spin–orbit coupling": 1.73, "LAK": 1.29, "TASK": 1.29, "HSE06": 1.33}}, "sheets_in_r²SCAN_at_0_K_with_at_least_1_percent_of_the_area": [{"copies": 1, "form": "open", "percent_of_the_area": 40.0, "mean_speed_1e5_m_s": 6.37}, {"copies": 1, "form": "open", "percent_of_the_area": 27.0, "mean_speed_1e5_m_s": 4.83}, {"copies": 2, "form": "closed, around electrons", "percent_of_the_area": 17.0, "mean_speed_1e5_m_s": 8.83}, {"copies": 1, "form": "closed, around holes", "percent_of_the_area": 5.5, "mean_speed_1e5_m_s": 5.27}, {"copies": 4, "form": "closed, around electrons", "percent_of_the_area": 7.5, "mean_speed_1e5_m_s": 4.55}, {"copies": 2, "form": "closed, around holes", "percent_of_the_area": 1.2, "mean_speed_1e5_m_s": 4.28}], "percent_of_the_projected_states_within_0.1_eV_of_the_Fermi_level_in_r²SCAN": {"Pt s": 8, "Pt p": 4, "Pt d": 74, "Ag s": 1, "Ag d": 5, "Si s": 1, "Si p": 6}, "notes_on_the_results": {"doubts": ["In HSE06 the program warned of a possible lower state, with a gap or unpaired spins, though true metals can get that warning too. A search of the primitive cell found none."]}, "run_times": ["r²SCAN relaxation of the crystal, with a search for lower electronic states, in the DFT code (7 atoms): 74 s on 32 vCPUs (AMD EPYC).", "PBEsol relaxation of the crystal, with a search for lower electronic states, in the DFT code (7 atoms): 121 s on 32 vCPUs (Intel Xeon).", "RPBE relaxation of the crystal, with a search for lower electronic states, in the DFT code (7 atoms): 36 s on 32 vCPUs (AMD EPYC).", "r²SCAN Fermi surface, in the DFT code (7 atoms): 53 s on 16 vCPUs (Intel Xeon Platinum 8259CL).", "PBEsol Fermi surface, in the DFT code (7 atoms): 14 s on 16 vCPUs (Intel Xeon 6975P-C).", "RPBE Fermi surface, in the DFT code (7 atoms): 16 s on 16 vCPUs (Intel Xeon Platinum 8488C).", "r²SCAN with spin–orbit coupling Fermi surface, in the DFT code (7 atoms): 90 s on 16 vCPUs (Intel Xeon 6975P-C).", "LAK Fermi surface, in the DFT code (7 atoms): 18 s on 16 vCPUs (Intel Xeon 6975P-C).", "TASK Fermi surface, in the DFT code (7 atoms): 47 s on 16 vCPUs (Intel Xeon).", "HSE06 Fermi surface, in the DFT code (7 atoms): 51 s on 16 vCPUs (Intel Xeon 6975P-C).", "HSE06 Fermi surface after a search for lower electronic states, in the DFT code (7 atoms): 316 s on 16 vCPUs (Intel Xeon 6975P-C)."]}